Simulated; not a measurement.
{"material": "P-3m1 Mg₃Sb₂(0001) on I4/mcm BaTe₂(101)", "family": "junctions of semiconductors and insulators", "design": {"substrate": "BaTe2", "film": "Mg3Sb2", "fit": 1}, "method": "One abrupt interface between two stoichiometric slabs in vacuum, at 0 K, with the film strained to the substrate. Indices are on the axes of each space group's standard setting. Each crystal was relaxed beforehand in r²SCAN+rVV10 in VASP. The learned potential PET-MAD ranked its faces and endings, and with D3 chose the arrangement, and but for magnetic metals and some other magnets set the film's thinning and inner displacements and each slab's far face, which DFT holds as they are. r²SCAN+rVV10 in our DFT code (PAW, 480 eV, dipole correction) relaxed up to 6 Å on each side of the interface, and the same atoms of each slab alone, for up to three pairs of endings. The values are those of the pair with the highest work of separation less the cost of its two cuts, which is the potential's less what the bare slabs gain in DFT. Band edges are those of the unstrained bulk crystals in HSE06, plus any spin–orbit shift from r²SCAN in VASP, lined up by the atoms' potentials in each slab's middle, and followed to the interface along any field there.", "check_against_measurements": {"summary": "The valence offsets were compared with published measurements on 103 pairs, whatever face was measured, and the conduction offsets on 40, many of them derived from measured gaps. They were 0.91 and 0.93 eV off (root mean square). Half of the valence offsets were within 0.38 eV, but 19 missed by over 1 eV, and the worst by 3.9 eV. Sorted afterwards, those with a face that is said to be made neutral by a partly filled plane, or with a warning of a field, did no better than predicting no change, and those with a gap of over 6 eV were about 1.2 eV off. The work and the dipole are unchecked. About a fifth of the library was added after this comparison: most of its magnets, ordered alloys and semimetals, every crystal of over 24 atoms, and those with Pr, Nd or a noble gas.", "properties": {"valence offset": {"bar": "missed, with a mean error in a change of 0.92 eV, against a bar of 0.35 and 1.76 for predicting no change", "least_change_taken_as_resolved": "0.95 eV"}, "conduction offset": {"bar": "missed, with a mean error in a change of 0.70 eV, against a bar of 0.35 and 1.42 for predicting no change", "least_change_taken_as_resolved": "0.95 eV"}}}, "warnings": ["Nothing tests how far the two crystals would react in time, or whether this interface could be grown. Other faces, endings or oxygen contents can give very different values."], "caution": "Some of these results are doubtful; see the notes after them.", "substrate": {"formula": "BaTe2", "space_group": "I4/mcm", "lattice_lengths_A": [7.206, 7.206, 8.941], "face": "(101)", "cells_in_the_ending": 1, "outer_planes_before_relaxing": "Te, Ba at 0.6 Å, Te at 1.3 Å, Te at 2.8 Å", "on_the_relaxed_bare_face": "each element's outermost atom lies at a depth of 0.0 Å for Te and 0.6 Å for Ba", "hse06_gap_eV": 1.08, "r2scan_rvv10_gap_without_spin_orbit_coupling_eV": 0.75, "spin_orbit_coupling_included": true, "bare_ionisation_energy_eV": 4.48, "bare_electron_affinity_eV": 3.4}, "film": {"formula": "Mg3Sb2", "space_group": "P-3m1", "lattice_lengths_A": [4.559, 4.559, 7.203], "face": "(0001)", "cells_in_the_ending": 1, "outer_planes_before_relaxing": "Mg, Sb at 1.0 Å, Mg at 2.6 Å", "on_the_relaxed_bare_face": "each element's outermost atom lies at a depth of 0.0 Å for Mg and 0.9 Å for Sb", "note": "The lattice lengths are the unstrained crystal's, and the bare levels the strained film's.", "hse06_gap_eV": 0.52, "r2scan_rvv10_gap_without_spin_orbit_coupling_eV": 0.54, "spin_orbit_coupling_included": true, "bare_ionisation_energy_eV": 3.73, "bare_electron_affinity_eV": 3.21}, "fit": "7 cells of Mg₃Sb₂(0001) on 3 of BaTe₂(101), with [1-540] along [10-1], in 124.1 Å² and 212 atoms; the film is strained by +3.5% and −4.8% in the plane and +0.5% along its normal", "values": {"valence_offset_eV": 0.15, "conduction_offset_eV": -0.41, "work_of_separation_J_per_m2": 0.94, "shortest_distance_across_A": 2.75, "interface_dipole_eV": -0.61, "alignment": "between types I and II, as the two valence edges are nearly level"}, "standard_errors": {}, "definitions": {"valence_offset_eV": "The film's valence edge less the substrate's.", "conduction_offset_eV": "The film's conduction edge less the substrate's.", "work_of_separation_J_per_m2": "The energy to part the interface into two relaxed slabs, with the film still strained.", "shortest_distance_across_A": "The shortest distance between an atom of the substrate and one of the film.", "interface_dipole_eV": "How far joining raises the film's levels against the substrate's, from where a common vacuum level puts them."}, "search": ["the learned potential PET-MAD, with D3's dispersion, relaxed 32 placings, and has a work of separation of 1.01 J/m² for this one", "BaTe₂ ends, before relaxing and in one cell of its face, in Te, Ba at 0.6 Å, Te at 1.3 Å, Te at 2.8 Å", "Mg₃Sb₂ ends, before relaxing and in one cell of its face, in Mg, Sb at 1.0 Å, Mg at 2.6 Å"], "other_endings": [], "bonding": "shortest distance across 2.75 Å (Mg–Te, the film's atom first); contacts within 1.17 times their covalent radii and 0.7 Å of both atoms' shortest: Mg–Te 7.3 per nm² at 2.75–3.13 Å, Sb–Te 0.8 per nm² at 3.05 Å, Sb–Ba 2.4 per nm² at 3.44–3.81 Å, Mg–Ba 0.8 per nm² at 4.07 Å", "structure": {"cell_A": [[-9.727, 6.104, 0.0], [-0.882, -12.208, 0.0], [0.0, 0.0, 64.0]], "symbols": "Te Ba Te Te Ba Te Te Ba Te Te Ba Te Te Ba Te Te Ba Te Te Ba Te Te Ba Te Te Ba Te Te Ba Te Te Ba Te Te Ba Te Te Ba Te Te Ba Te Te Ba Te Te Ba Te Te Ba Te Te Ba Te Te Ba Te Te Ba Te Te Ba Te Te Ba Te Te Ba Te Te Ba Te Mg Sb Mg Sb Mg Mg Sb Mg Sb Mg Mg Sb Mg Sb Mg Mg Sb Mg Sb Mg Mg Sb Mg Sb Mg Mg Sb Mg Sb Mg Mg Sb Mg Sb Mg Mg Sb Mg Sb Mg Mg Sb Mg Sb Mg Mg Sb Mg Sb Mg Mg Sb Mg Sb Mg Mg Sb Mg Sb Mg Mg Sb Mg Sb Mg Mg Sb Mg Sb Mg Mg Sb Mg Sb Mg Mg Sb Mg Sb Mg Mg Sb Mg Sb Mg Mg Sb Mg Sb Mg Mg Sb Mg Sb Mg Mg Sb Mg Sb Mg Mg Sb Mg Sb Mg Mg Sb Mg Sb Mg Mg Sb Mg Sb Mg Mg Sb Mg Sb Mg Mg Sb Mg Sb Mg Mg Sb Mg Sb Mg Mg Sb Mg Sb Mg Mg Sb Mg Sb Mg", "substrate_atoms": 72, "positions_from_the_learned_potential_A": [[-3.51, -6.35, 6.96], [-9.22, 2.07, 7.69], [-2.07, -1.56, 8.11], [-4.05, -2.8, 9.96], [-6.46, -0.18, 10.43], [-9.86, 0.81, 11.07], [-9.88, 3.11, 12.66], [-3.54, -2.03, 13.3], [-2.93, -5.5, 13.93], [-1.2, -0.41, 15.47], [-0.59, -3.88, 16.1], [-3.98, -2.92, 16.73], [-3.98, -0.59, 18.27], [-7.37, 0.37, 18.91], [-9.71, 3.01, 19.54], [-2.08, -4.11, 21.08], [-4.42, -1.48, 21.71], [-1.03, -0.52, 22.35], [-7.79, 1.74, 23.99], [-1.36, -3.33, 24.39], [-4.2, -0.86, 25.16], [-6.23, -1.88, 26.84], [-8.3, 1.04, 27.74], [-1.78, -3.31, 27.66], [-6.46, -0.25, 6.96], [-3.32, -10.14, 7.69], [-5.9, -7.66, 8.11], [-7.0, 3.31, 9.96], [-10.29, -6.29, 10.43], [-3.09, 0.81, 11.07], [-3.98, -9.1, 12.66], [-6.49, 4.07, 13.3], [-5.88, 0.6, 13.93], [-5.03, -6.52, 15.47], [-3.54, 2.22, 16.1], [-6.93, 3.18, 16.73], [-7.81, -6.69, 18.27], [-0.59, 0.37, 18.91], [-3.81, -9.2, 19.54], [-5.03, 1.99, 21.08], [-8.25, -7.58, 21.71], [-4.86, -6.62, 22.35], [-1.98, -10.48, 23.99], [-4.46, 2.77, 24.53], [-7.43, -6.66, 25.4], [-8.73, 4.45, 26.84], [-1.78, 0.4, 27.24], [-4.84, 2.15, 27.92], [-9.4, 5.86, 6.96], [-6.27, -4.03, 7.69], [-8.85, -1.56, 8.11], [-1.11, -8.9, 9.96], [-3.51, -6.29, 10.43], [-6.92, -5.29, 11.07], [-6.93, -2.99, 12.66], [-0.59, -8.14, 13.3], [-9.71, -5.5, 13.93], [-7.98, -0.41, 15.47], [-7.37, -3.88, 16.1], [-1.03, -9.02, 16.73], [-1.03, -6.69, 18.27], [-4.42, -5.73, 18.91], [-6.76, -3.1, 19.54], [-8.86, -4.11, 21.08], [-1.47, -7.58, 21.71], [-7.81, -0.52, 22.35], [-4.82, -4.21, 23.7], [-8.29, -3.39, 24.5], [-0.76, -6.82, 25.34], [-2.81, -8.08, 26.82], [-4.6, -5.09, 26.96], [-9.12, -3.75, 28.7], [-1.73, -0.21, 57.04], [-2.45, -2.71, 56.36], [-9.75, 3.74, 54.49], [-1.73, -0.56, 52.94], [-2.44, -3.09, 51.91], [-1.72, -0.58, 50.0], [-2.43, -3.11, 48.98], [-9.66, 3.83, 47.33], [-1.73, -0.56, 45.68], [-2.44, -3.09, 44.67], [-1.72, -0.58, 42.76], [-2.43, -3.11, 41.74], [-9.66, 3.83, 40.09], [-1.73, -0.56, 38.44], [-2.44, -3.09, 37.43], [-1.72, -0.58, 35.52], [-2.39, -3.1, 34.42], [-9.61, 4.1, 32.89], [-1.71, -0.94, 30.78], [-2.36, -3.69, 30.31], [-3.75, -8.06, 57.04], [-3.59, 1.65, 56.36], [-2.05, -10.22, 54.49], [-3.75, -8.4, 52.94], [-3.58, 1.27, 51.91], [-3.74, -8.43, 50.0], [-3.57, 1.25, 48.98], [-1.95, -10.12, 47.33], [-3.75, -8.41, 45.68], [-3.58, 1.27, 44.67], [-3.74, -8.43, 42.76], [-3.57, 1.25, 41.74], [-1.95, -10.12, 40.09], [-3.75, -8.41, 38.44], [-3.58, 1.27, 37.43], [-3.74, -8.43, 35.52], [-3.6, 1.24, 34.52], [-2.18, -10.98, 32.57], [-3.54, -8.93, 31.3], [-3.97, 0.91, 30.31], [-6.03, 0.66, 57.04], [-6.74, -1.84, 56.36], [-4.32, -1.5, 54.49], [-6.03, 0.32, 52.94], [-6.74, -2.22, 51.91], [-6.01, 0.29, 50.0], [-6.72, -2.24, 48.98], [-4.23, -1.4, 47.33], [-6.02, 0.31, 45.68], [-6.74, -2.22, 44.67], [-6.01, 0.29, 42.76], [-6.72, -2.24, 41.74], [-4.23, -1.4, 40.09], [-6.02, 0.31, 38.44], [-6.74, -2.22, 37.43], [-6.01, 0.29, 35.52], [-6.72, -2.24, 34.6], [-4.24, -1.38, 33.12], [-6.1, -0.64, 31.19], [-6.48, -2.93, 29.7], [-4.89, -3.7, 57.04], [-5.61, -6.2, 56.36], [-3.18, -5.86, 54.49], [-4.89, -4.04, 52.94], [-5.6, -6.58, 51.91], [-4.87, -4.07, 50.0], [-5.59, -6.6, 48.98], [-3.09, -5.76, 47.33], [-4.89, -4.05, 45.68], [-5.6, -6.58, 44.67], [-4.87, -4.07, 42.76], [-5.59, -6.6, 41.74], [-3.09, -5.76, 40.09], [-4.89, -4.05, 38.44], [-5.6, -6.58, 37.43], [-4.87, -4.07, 35.52], [-5.56, -6.58, 34.54], [-2.96, -6.38, 32.43], [-4.89, -5.16, 30.4], [-5.6, -7.91, 29.7], [-8.05, -7.19, 57.04], [-7.88, 2.52, 56.36], [-5.46, 2.86, 54.49], [-8.04, -7.53, 52.94], [-7.87, 2.14, 51.91], [-8.03, -7.56, 50.0], [-7.86, 2.12, 48.98], [-5.36, 2.96, 47.33], [-8.04, -7.54, 45.68], [-7.87, 2.14, 44.67], [-8.03, -7.56, 42.76], [-7.86, 2.12, 41.74], [-5.36, 2.96, 40.09], [-8.04, -7.54, 38.44], [-7.87, 2.14, 37.43], [-8.03, -7.56, 35.52], [-7.87, 2.15, 34.54], [-5.11, 3.19, 33.0], [-7.18, 3.98, 31.11], [-7.87, 1.38, 31.74], [-0.6, -4.57, 57.04], [-1.31, -7.07, 56.36], [-8.62, -0.62, 54.49], [-0.59, -4.91, 52.94], [-1.3, -7.45, 51.91], [-0.58, -4.94, 50.0], [-1.29, -7.47, 48.98], [-8.52, -0.53, 47.33], [-0.59, -4.92, 45.68], [-1.3, -7.45, 44.67], [-0.58, -4.94, 42.76], [-1.29, -7.47, 41.74], [-8.52, -0.53, 40.09], [-0.59, -4.92, 38.44], [-1.3, -7.45, 37.43], [-0.58, -4.94, 35.52], [-1.29, -7.44, 34.59], [-8.75, -1.52, 32.59], [-0.54, -5.82, 30.86], [-1.56, -8.04, 29.44], [-9.19, -2.83, 57.04], [-9.9, -5.33, 56.36], [-7.48, -4.98, 54.49], [-9.18, -3.17, 52.94], [-9.89, -5.71, 51.91], [-9.17, -3.2, 50.0], [-9.88, -5.73, 48.98], [-7.38, -4.89, 47.33], [-9.18, -3.18, 45.68], [-9.89, -5.71, 44.67], [-9.17, -3.2, 42.76], [-9.88, -5.73, 41.74], [-7.38, -4.89, 40.09], [-9.18, -3.18, 38.44], [-9.89, -5.71, 37.43], [-9.17, -3.2, 35.52], [-9.86, -5.71, 34.52], [-6.99, -5.75, 32.19], [-9.25, -4.17, 31.67], [-9.7, -6.51, 29.64]], "relaxed_positions_A": [[-3.51, -6.35, 6.96], [-9.22, 2.07, 7.69], [-2.07, -1.56, 8.11], [-4.05, -2.8, 9.96], [-6.46, -0.18, 10.43], [-9.86, 0.81, 11.07], [-9.88, 3.11, 12.66], [-3.54, -2.03, 13.3], [-2.93, -5.5, 13.93], [-1.2, -0.41, 15.47], [-0.59, -3.88, 16.1], [-3.98, -2.92, 16.73], [-3.98, -0.59, 18.27], [-7.37, 0.37, 18.91], [-9.71, 3.01, 19.54], [-2.08, -4.11, 21.08], [-4.42, -1.48, 21.71], [-1.03, -0.52, 22.35], [-7.78, 1.76, 23.98], [-1.35, -3.33, 24.4], [-4.2, -0.87, 25.14], [-6.22, -1.86, 26.84], [-8.3, 1.03, 27.75], [-1.79, -3.32, 27.65], [-6.46, -0.25, 6.96], [-3.32, -10.14, 7.69], [-5.9, -7.66, 8.11], [-7.0, 3.31, 9.96], [-10.29, -6.29, 10.43], [-3.09, 0.81, 11.07], [-3.98, -9.1, 12.66], [-6.49, 4.07, 13.3], [-5.88, 0.6, 13.93], [-5.03, -6.52, 15.47], [-3.54, 2.22, 16.1], [-6.93, 3.18, 16.73], [-7.81, -6.69, 18.27], [-0.59, 0.37, 18.91], [-3.81, -9.2, 19.54], [-5.03, 1.99, 21.08], [-8.25, -7.58, 21.71], [-4.86, -6.62, 22.35], [-1.96, -10.46, 23.98], [-4.46, 2.77, 24.53], [-7.45, -6.67, 25.35], [-8.76, 4.42, 26.79], [-1.79, 0.4, 27.24], [-4.85, 2.15, 27.9], [-9.4, 5.86, 6.96], [-6.27, -4.03, 7.69], [-8.85, -1.56, 8.11], [-1.11, -8.9, 9.96], [-3.51, -6.29, 10.43], [-6.92, -5.29, 11.07], [-6.93, -2.99, 12.66], [-0.59, -8.14, 13.3], [-9.71, -5.5, 13.93], [-7.98, -0.41, 15.47], [-7.37, -3.88, 16.1], [-1.03, -9.02, 16.73], [-1.03, -6.69, 18.27], [-4.42, -5.73, 18.91], [-6.76, -3.1, 19.54], [-8.86, -4.11, 21.08], [-1.47, -7.58, 21.71], [-7.81, -0.52, 22.35], [-4.81, -4.19, 23.69], [-8.29, -3.38, 24.52], [-0.79, -6.81, 25.32], [-2.83, -8.09, 26.81], [-4.63, -5.1, 26.96], [-9.12, -3.75, 28.65], [-1.71, -0.2, 57.06], [-2.43, -2.7, 56.38], [-9.73, 3.74, 54.51], [-1.71, -0.55, 52.95], [-2.42, -3.08, 51.92], [-1.69, -0.57, 50.02], [-2.41, -3.1, 49.0], [-9.64, 3.84, 47.35], [-1.71, -0.55, 45.7], [-2.42, -3.08, 44.68], [-1.69, -0.57, 42.78], [-2.41, -3.1, 41.76], [-9.64, 3.84, 40.11], [-1.71, -0.55, 38.46], [-2.42, -3.08, 37.44], [-1.69, -0.57, 35.54], [-2.37, -3.09, 34.45], [-9.61, 4.12, 32.91], [-1.74, -0.96, 30.8], [-2.36, -3.72, 30.31], [-3.73, -8.05, 57.06], [-3.56, 1.66, 56.38], [-2.02, -10.21, 54.51], [-3.73, -8.39, 52.95], [-3.56, 1.28, 51.92], [-3.71, -8.42, 50.02], [-3.54, 1.26, 49.0], [-1.93, -10.11, 47.35], [-3.73, -8.4, 45.7], [-3.56, 1.28, 44.68], [-3.71, -8.42, 42.78], [-3.54, 1.26, 41.76], [-1.93, -10.11, 40.11], [-3.73, -8.4, 38.46], [-3.56, 1.28, 37.44], [-3.71, -8.42, 35.54], [-3.58, 1.24, 34.54], [-2.18, -10.99, 32.57], [-3.55, -8.95, 31.28], [-3.98, 0.9, 30.31], [-6.01, 0.67, 57.06], [-6.72, -1.83, 56.38], [-4.3, -1.49, 54.51], [-6.0, 0.33, 52.95], [-6.71, -2.21, 51.92], [-5.99, 0.3, 50.02], [-6.7, -2.23, 49.0], [-4.2, -1.39, 47.35], [-6.0, 0.32, 45.7], [-6.71, -2.21, 44.68], [-5.99, 0.3, 42.78], [-6.7, -2.23, 41.76], [-4.2, -1.39, 40.11], [-6.0, 0.32, 38.46], [-6.71, -2.21, 37.44], [-5.99, 0.3, 35.54], [-6.69, -2.23, 34.61], [-4.19, -1.35, 33.11], [-6.13, -0.65, 31.19], [-6.52, -2.95, 29.73], [-4.87, -3.69, 57.06], [-5.58, -6.19, 56.38], [-3.16, -5.85, 54.51], [-4.87, -4.03, 52.95], [-5.58, -6.57, 51.92], [-4.85, -4.06, 50.02], [-5.56, -6.59, 49.0], [-3.07, -5.75, 47.35], [-4.86, -4.04, 45.7], [-5.58, -6.57, 44.68], [-4.85, -4.06, 42.78], [-5.56, -6.59, 41.76], [-3.07, -5.75, 40.11], [-4.86, -4.04, 38.46], [-5.58, -6.57, 37.44], [-4.85, -4.06, 35.54], [-5.54, -6.57, 34.56], [-2.97, -6.39, 32.43], [-4.9, -5.15, 30.39], [-5.61, -7.9, 29.7], [-8.03, -7.18, 57.06], [-7.86, 2.53, 56.38], [-5.44, 2.87, 54.51], [-8.02, -7.52, 52.95], [-7.85, 2.15, 51.92], [-8.01, -7.55, 50.02], [-7.84, 2.13, 49.0], [-5.34, 2.97, 47.35], [-8.02, -7.53, 45.7], [-7.85, 2.15, 44.68], [-8.01, -7.55, 42.78], [-7.84, 2.13, 41.76], [-5.34, 2.97, 40.11], [-8.02, -7.53, 38.46], [-7.85, 2.15, 37.44], [-8.01, -7.55, 35.54], [-7.84, 2.16, 34.56], [-5.1, 3.21, 33.01], [-7.18, 3.98, 31.11], [-7.88, 1.39, 31.78], [-0.57, -4.56, 57.06], [-1.29, -7.06, 56.38], [-8.59, -0.62, 54.51], [-0.57, -4.91, 52.95], [-1.28, -7.44, 51.92], [-0.56, -4.93, 50.02], [-1.27, -7.46, 49.0], [-8.5, -0.52, 47.35], [-0.57, -4.91, 45.7], [-1.28, -7.44, 44.68], [-0.56, -4.93, 42.78], [-1.27, -7.46, 41.76], [-8.5, -0.52, 40.11], [-0.57, -4.91, 38.46], [-1.28, -7.44, 37.44], [-0.56, -4.93, 35.54], [-1.28, -7.44, 34.61], [-8.77, -1.52, 32.6], [-0.54, -5.82, 30.85], [-1.55, -8.06, 29.44], [-9.16, -2.82, 57.06], [-9.88, -5.32, 56.38], [-7.46, -4.98, 54.51], [-9.16, -3.16, 52.95], [-9.87, -5.7, 51.92], [-9.15, -3.19, 50.02], [-9.86, -5.72, 49.0], [-7.36, -4.88, 47.35], [-9.16, -3.17, 45.7], [-9.87, -5.7, 44.68], [-9.15, -3.19, 42.78], [-9.86, -5.72, 41.76], [-7.36, -4.88, 40.11], [-9.16, -3.17, 38.46], [-9.87, -5.7, 37.44], [-9.15, -3.19, 35.54], [-9.84, -5.7, 34.52], [-6.99, -5.77, 32.21], [-9.23, -4.18, 31.67], [-9.7, -6.52, 29.66]], "largest_force_eV_per_A": 0.056}, "notes_on_the_results": {"warnings": ["Alone, the slab of BaTe₂ has states deep in its gap, as a face that isn't fully reconstructed does. Its bare levels, the dipole and the work may therefore be far from a real surface's, and so may the line-up where the crystals hardly bond.", "The joined cell has next to no gap in r²SCAN, so the offsets depend on how the states there are filled.", "The joined cell has rearranged, moving an atom of Mg in Mg₃Sb₂ by 1.7 Å, and another search could end elsewhere.", "Alone, the slab of BaTe₂ has rearranged, moving an atom of Te by 1.4 Å. Its bare levels are that slab's, and the work is measured against it.", "Alone, the slab of Mg₃Sb₂ has rearranged, moving an atom of Mg by 1.4 Å, much as in the joined cell. Its bare levels are that slab's, and the work is measured against it."]}, "run_times": ["structure search with the learned potential PET-MAD and D3 (212 atoms): 394 s on 16 vCPUs (AMD EPYC).", "r²SCAN+rVV10 potentials and edges of a bulk crystal in our DFT code, 2 runs (5 to 6 atoms): 9 to 13 s each on 16 vCPUs (AMD EPYC, Intel Xeon).", "HSE06 band edges of a bulk crystal in our DFT code, 2 runs (5 to 6 atoms): 8 to 25 s each on 16 vCPUs (AMD EPYC).", "r²SCAN+rVV10 relaxation of a slab in our DFT code, 3 runs (72 to 212 atoms): 84 to 1,317 s each on 16 vCPUs (AMD EPYC).", "r²SCAN+rVV10 single point of a slab in our DFT code, 3 runs (72 to 212 atoms): 53 to 428 s each on 16 vCPUs (AMD EPYC, Intel Xeon)."]}